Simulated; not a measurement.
{"property": "how strain changes a point defect's energies", "host": "silicon", "formula": "Si", "defect": "Pt on a site of Si paired with an interstitial F", "symbol": "Pt_Si–F_i", "method": "Plane-wave PAW DFT, in a supercell of 256 sites with one k-point away from Γ, Gaussian smearing of 0.01 eV and no symmetry, at 0 K and without vibrations, dispersion or spin–orbit coupling. Each charge starts from its own lowest site, structure and spin, which a search of many sites, rebonded shapes and random moves had found in r²SCAN and HSE06, without strain and with an older build. Other low shapes or spins were tried again here, and any that came lower was taken. HSE06 relaxed the atoms to 0.005 eV/Å without strain, and to 0.01 at each strain of the series. DD-r²SCAN and r²SCAN each moved the atoms again, without strain. Each method has its own lattice and elastic constants, and its cutoff's middle is 510 eV in HSE06, 570 eV in DD-r²SCAN and 570 eV in r²SCAN. DD-r²SCAN is a dielectric-dependent global hybrid on r²SCAN, whose 8.5% of exact exchange is the inverse of r²SCAN's optical permittivity. G₀W₀ gives only the slope of the host's gap, on r²SCAN's orbitals and lattice and among 6×6×6 k-points, and warned that its gap or screening isn't converged. Each relaxed cell was searched for lower electronic states, with an open shell's net spin held. A strained one starts from the unstrained structure and magnetic order, so another form may come lower under strain. Dipoles come from the stress less the perfect supercell's, averaged over the defect's own symmetry. Charged formation energies have Kumagai and Oba's correction, with r²SCAN's static permittivity and its slope in the strain. Their dipoles take the band edge's own slope, in place of the program's estimated offset.", "known_error": "Against measurements, and as a share of their mean size, HSE06 missed the volumes of 12 dopants in Si, Ge, GaAs and diamond by 20% on average, the pressure shifts of 16 levels in Si, Ge, GaAs and InP by 19%, and the traceless dipoles of 6 defects in Si and diamond by 26%, with every clear sign right. Most of those levels' shifts are largely the band's own. No other host was checked, and so no oxide or nitride.", "definitions": "Strain and stress are positive in tension. The conventional cell's a lies along x and its b in the plane of x and y, and tensors are listed as xx, yy, zz, yz, xz and xy. The elastic dipole is minus the formation energy's slope in the strain, with the atoms' chemical potentials fixed. The relaxation volume is that energy's slope in the pressure, where 1 Å³ is 6.24 meV/GPa. It's the crystal's change of volume at a fixed number of sites. An atom's listed neighbours are only its nearest, and may leave out bonds that are over about a tenth longer. A charged defect's values depend on where its electrons go, and have the Fermi level tied to the valence band's top unless they name the conduction band. Where a strain splits either edge, dipoles and slopes take its mean, while the series takes the highest valence state and the lowest conduction one. Under biaxial strain the crystal is a film on the named plane with a free face, and under uniaxial stress a bar along the named direction with free sides, both by linear elasticity. Slopes are for the printed orientation under each equivalent plane or direction. The series takes at each sign the one that lowers the energy most, as if the defect could turn. Each charge is oriented and turned by itself, so the difference of two charges' printed slopes needn't be a level's.", "notes": [], "host_crystal": {"space_group": "Fd-3m", "a_b_c_Å": {"HSE06": [5.439, 5.439, 5.439], "DD-r²SCAN": [5.438, 5.438, 5.438], "r²SCAN": [5.444, 5.444, 5.444]}, "volume_per_atom_Å3": {"HSE06": 20.11, "DD-r²SCAN": 20.1, "r²SCAN": 20.17}, "bulk_modulus_GPa": {"HSE06": 98, "DD-r²SCAN": 99, "r²SCAN": 97}, "elastic_constants_in_HSE06_GPa": {"C11": 169, "C12": 63, "C44": 81}, "band_gap_eV": {"HSE06": 1.14, "DD-r²SCAN": 1.13, "r²SCAN": 0.77}, "gap_under_pressure_meV_per_GPa": {"HSE06": -17.8, "DD-r²SCAN": -17.0, "r²SCAN": -17.7, "G₀W₀": -15.4}, "dipole_to_add_per_unit_charge_for_the_conduction_band_in_HSE06_eV": [-1.7, -1.7, -1.7, 0.0, 0.0, 0.0]}, "states": [{"charge": 1, "net_spin_μB": 0, "structure_in_HSE06": {"point_group_within_0.04_Å": "3m", "in_words": "One F lies between the sites, with 1 Si at 1.62 Å. One Pt lies between the sites, with 3 Si at 2.37 Å, 3 Si at 2.70 Å and 1 F at 2.83 Å. A site of Si, which in the perfect crystal has 4 neighbours at a mean 2.35 Å, is empty, with 3 Si at 2.38 Å and 1 Si at 2.70 Å from its middle. The host's other largest moves are Si by 0.34 Å.", "nearest_atoms_Å": ["F 0.75 0.75 -0.75", "Pt -0.88 -0.88 0.88", "Si 1.69 1.69 -1.69", "Si 1.42 -1.28 1.28", "Si -1.28 1.42 1.28", "Si -1.28 -1.28 -1.42", "Si -2.67 0.10 2.67", "Si -2.67 -2.67 -0.10", "Si 0.10 -2.67 2.67"]}, "Bader_charges_and_volumes_in_HSE06": "F -0.93 e and 14.5 Å³; Pt -1.26 e and 24.5 Å³", "elastic_dipole_eV": {"HSE06": [4.3, 4.3, 4.3, -5.5, -5.5, 5.5], "DD-r²SCAN": [4.3, 4.3, 4.3, -5.6, -5.6, 5.6], "r²SCAN": [4.4, 4.4, 4.4, -5.5, -5.5, 5.5]}, "relaxation_volume_Å3": {"HSE06": 7.1, "DD-r²SCAN": 7.0, "r²SCAN": 7.3}, "relaxation_volume_with_the_Fermi_level_at_the_conduction_band_Å3": {"HSE06": 4.3, "DD-r²SCAN": 4.3, "r²SCAN": 4.4}, "slopes_of_the_formation_energy": {"meV_per_%_of_biaxial_strain": {"(0 0 1), (0 1 0), (1 0 0)": {"HSE06": -55, "DD-r²SCAN": -55, "r²SCAN": -56}}, "meV_per_%_of_strain_under_uniaxial_stress": {"[1 1 0], [1 0 -1], [0 1 -1]": {"HSE06": -84, "DD-r²SCAN": -85, "r²SCAN": -85}, "[1 -1 0], [0 1 1], [1 0 1]": {"HSE06": 33, "DD-r²SCAN": 34, "r²SCAN": 33}}}}, {"charge": 0, "net_spin_μB": 1, "structure_in_HSE06": {"point_group_within_0.04_Å": "m", "in_words": "One F lies between the sites, with 2 Si at 1.72 to 1.84 Å. One Pt has 4 Si at 2.25 to 2.35 Å, and lies 0.25 Å from a site of Si, which in the perfect crystal has 4 neighbours at a mean 2.35 Å. One Si has 1 F at 1.84 Å, 1 Pt at 2.25 Å and 2 Si at 2.35 Å, and lies 0.78 Å from a site of Si, which in the perfect crystal has 4 neighbours at a mean 2.35 Å. The host's other largest moves are Si by 0.43 Å. The largest moments, in μB, are 0.21 on Pt, 0.13 on Si and 0.12 on Si.", "nearest_atoms_Å": ["Si -0.92 0.01 -0.01", "F 0.12 -1.06 1.06", "Pt 0.79 1.05 -1.05", "Si 1.06 -2.08 2.08", "Si -0.80 2.23 -2.23", "Si 2.17 -0.49 -2.17", "Si -2.03 0.99 1.80", "Si -2.03 -1.80 -0.99", "Si 2.17 2.17 0.49"]}, "Bader_charges_and_volumes_in_HSE06": "F -0.98 e and 13.3 Å³; Pt -1.96 e and 30.5 Å³; Si +0.95 e and 14.6 Å³", "elastic_dipole_eV": {"HSE06": [12.1, 4.3, 4.3, -0.7, 6.6, -6.6], "DD-r²SCAN": [12.0, 4.3, 4.3, -0.8, 6.7, -6.7], "r²SCAN": [11.7, 4.4, 4.4, -0.9, 6.6, -6.6]}, "relaxation_volume_Å3": {"HSE06": 11.3, "DD-r²SCAN": 11.1, "r²SCAN": 11.3}, "slopes_of_the_formation_energy": {"meV_per_%_of_biaxial_strain": {"(0 0 1), (0 1 0)": {"HSE06": -132, "DD-r²SCAN": -131, "r²SCAN": -129}, "(1 0 0)": {"HSE06": 4, "DD-r²SCAN": 2, "r²SCAN": -2}}, "meV_per_%_of_strain_under_uniaxial_stress": {"[1 1 0], [1 0 -1]": {"HSE06": 8, "DD-r²SCAN": 10, "r²SCAN": 9}, "[1 -1 0], [1 0 1]": {"HSE06": -132, "DD-r²SCAN": -133, "r²SCAN": -130}, "[0 1 1]": {"HSE06": 10, "DD-r²SCAN": 10, "r²SCAN": 9}, "[0 1 -1]": {"HSE06": -6, "DD-r²SCAN": -8, "r²SCAN": -11}}}}, {"charge": -1, "net_spin_μB": 0, "structure_in_HSE06": {"point_group_within_0.04_Å": "m", "in_words": "One F lies between the sites, with 1 Si at 1.63 Å. One Pt has 5 Si at 2.33 to 2.51 Å, and lies 0.32 Å from a site of Si, which in the perfect crystal has 4 neighbours at a mean 2.35 Å. One Si lies between the sites, with 3 Si at 2.25 to 2.36 Å, 1 F at 2.40 Å and 1 Pt at 2.51 Å. A site of Si, which in the perfect crystal has 4 neighbours at a mean 2.35 Å, is empty, with 3 Si at 2.41 to 2.49 Å and 1 Si at 2.71 Å from its middle. The host's other largest moves are Si by 0.38 Å and Si by 0.36 Å.", "nearest_atoms_Å": ["F -1.48 -0.24 -1.49", "Si 0.16 0.36 0.16", "Pt 1.91 -0.07 1.91", "Si -2.17 -1.55 -2.17", "Si 0.69 -1.76 0.69", "Si 0.91 1.43 3.38", "Si 3.38 1.43 0.91", "Si 0.91 1.38 -1.82", "Si -1.82 1.38 0.91", "Si 3.36 -1.31 3.36"]}, "elastic_dipole_eV": {"HSE06": [-0.4, 11.5, -0.4, 5.5, 6.2, 5.5], "DD-r²SCAN": [-0.3, 11.6, -0.3, 5.6, 6.2, 5.6], "r²SCAN": [-0.1, 11.4, -0.1, 5.5, 6.1, 5.5]}, "relaxation_volume_Å3": {"HSE06": 5.9, "DD-r²SCAN": 6.0, "r²SCAN": 6.2}, "relaxation_volume_with_the_Fermi_level_at_the_conduction_band_Å3": {"HSE06": 8.7, "DD-r²SCAN": 8.7, "r²SCAN": 9.0}, "slopes_of_the_formation_energy": {"meV_per_%_of_biaxial_strain": {"(0 0 1), (1 0 0)": {"HSE06": -114, "DD-r²SCAN": -115, "r²SCAN": -114}, "(0 1 0)": {"HSE06": 93, "DD-r²SCAN": 90, "r²SCAN": 87}}, "meV_per_%_of_strain_under_uniaxial_stress": {"[1 1 0], [0 1 1]": {"HSE06": -112, "DD-r²SCAN": -113, "r²SCAN": -112}, "[1 -1 0], [0 1 -1]": {"HSE06": 5, "DD-r²SCAN": 5, "r²SCAN": 5}, "[1 0 -1]": {"HSE06": 109, "DD-r²SCAN": 109, "r²SCAN": 105}, "[1 0 1]": {"HSE06": -23, "DD-r²SCAN": -24, "r²SCAN": -24}}}}], "levels": [{"transition": "(+1/0)", "above_the_valence_band_eV": {"HSE06": 0.69, "DD-r²SCAN": 0.61, "r²SCAN": 0.45}, "growth_of_its_distance_from_the_valence_band_meV_per_GPa": {"HSE06": 26, "DD-r²SCAN": 26, "r²SCAN": 25}, "growth_of_its_distance_from_the_conduction_band_meV_per_GPa": {"HSE06": -44, "DD-r²SCAN": -43, "r²SCAN": -43}}, {"transition": "(0/-1)", "above_the_valence_band_eV": {"HSE06": 0.74, "DD-r²SCAN": 0.72, "r²SCAN": 0.51}, "growth_of_its_distance_from_the_valence_band_meV_per_GPa": {"HSE06": -34, "DD-r²SCAN": -32, "r²SCAN": -32}, "growth_of_its_distance_from_the_conduction_band_meV_per_GPa": {"HSE06": 16, "DD-r²SCAN": 15, "r²SCAN": 15}}], "agreement_of_the_methods": "Each of the defect's volumes and slopes has 3 methods. Of the 22 that aren't close to zero, they agree on every sign, and their range is a median 4% of the largest size. They agree on the order of the charges' volumes.", "series_in_HSE06": {"hydrostatic_pressure": {"volume_change_%": [-1.5, 0.0, 1.5], "pressure_GPa": [1.52, 0.0, -1.42], "band_gap_eV": [1.109, 1.136, 1.162], "charge_+1": {"change_in_formation_energy_meV": [65, 0, -66], "the_same_at_the_conduction_band_meV": [38, 0, -40], "mean_distance_from_F_to_its_1_nearest_Si_Å": [1.625, 1.625, 1.625], "mean_distance_from_Pt_to_its_3_nearest_Si_Å": [2.367, 2.373, 2.379]}, "charge_0": {"change_in_formation_energy_meV": [105, 0, -102], "mean_distance_from_F_to_its_2_nearest_Si_Å": [1.774, 1.779, 1.785], "mean_distance_from_Pt_to_its_4_nearest_Si_Å": [2.307, 2.315, 2.323]}, "charge_-1": {"change_in_formation_energy_meV": [52, 0, -55], "mean_distance_from_F_to_its_1_nearest_Si_Å": [1.633, 1.632, 1.632], "mean_distance_from_Pt_to_its_5_nearest_Si_Å": [2.387, 2.395, 2.403]}, "(+1/0)_above_the_valence_band_eV": [0.728, 0.688, 0.652], "(0/-1)_above_the_valence_band_eV": [0.683, 0.736, 0.783], "notes": ["At -1.5%, the two levels of the charge 0 are in reverse order, so it isn't stable at any Fermi level there."]}, "biaxial_strain_on_(0 0 1)_unless_another_is_named": {"strain_%": [-2.0, -1.0, 0.0, 1.0, 2.0], "stress_GPa": [-3.92, -1.9, 0.0, 1.8, 3.49], "volume_change_per_unit_strain": 1.26, "band_gap_eV": [0.89, 1.015, 1.136, 0.965, 0.8], "rise_of_the_valence_top_beyond_its_mean_slope_meV": [97, 46, 0, 86, 169], "what_spin–orbit_coupling_would_add_to_that_rise_meV": [0, 0, 0, -14, -15], "charge_+1": {"change_in_formation_energy_meV": [154, 88, 0, 20, 17], "the_same_at_the_conduction_band_meV": [-92, -33, 0, -151, -319], "mean_distance_from_F_to_its_1_nearest_Si_Å": [1.627, 1.625, 1.625, 1.625, 1.626], "mean_distance_from_Pt_to_its_3_nearest_Si_Å": [2.363, 2.368, 2.373, 2.378, 2.382]}, "charge_0": {"plane": ["(1 0 0)", "(1 0 0)", null, "(0 0 1)", "(0 0 1)"], "change_in_formation_energy_meV": [-40, -12, 0, -154, -333], "mean_distance_from_F_to_its_2_nearest_Si_Å": [1.769, 1.774, 1.779, 1.781, 1.783], "mean_distance_from_Pt_to_its_4_nearest_Si_Å": [2.305, 2.31, 2.315, 2.322, 2.33]}, "charge_-1": {"plane": ["(0 1 0)", "(0 1 0)", null, "(0 0 1)", "(0 0 1)"], "change_in_formation_energy_meV": [-313, -146, 0, -219, -470], "mean_distance_from_F_to_its_1_nearest_Si_Å": [1.636, 1.633, 1.632, 1.632, 1.631], "mean_distance_from_Pt_to_its_5_nearest_Si_Å": [2.378, 2.386, 2.395, 2.4, 2.405]}, "(+1/0)_above_the_valence_band_eV": [0.494, 0.588, 0.688, 0.514, 0.338], "(0/-1)_above_the_valence_band_eV": [0.462, 0.602, 0.736, 0.672, 0.599], "notes": ["At -2%, the two levels of the charge 0 are in reverse order, so it isn't stable at any Fermi level there."]}, "uniaxial_stress_along_[1 1 0]_unless_another_is_named": {"strain_%": [-1.0, 0.0, 1.0], "stress_GPa": [-1.76, 0.0, 1.7], "volume_change_per_unit_strain": 0.59, "band_gap_eV": [1.027, 1.136, 1.048], "rise_of_the_valence_top_beyond_its_mean_slope_meV": [74, 0, 40], "what_spin–orbit_coupling_would_add_to_that_rise_meV": [-13, 0, -5], "charge_+1": {"direction": ["[1 -1 0]", null, "[1 1 0]"], "change_in_formation_energy_meV": [37, 0, -50], "the_same_at_the_conduction_band_meV": [-72, 0, -138], "mean_distance_from_F_to_its_1_nearest_Si_Å": [1.625, 1.625, 1.625], "mean_distance_from_Pt_to_its_3_nearest_Si_Å": [2.368, 2.373, 2.372]}, "charge_0": {"direction": ["[0 1 1]", null, "[1 -1 0]"], "change_in_formation_energy_meV": [-12, 0, -141], "mean_distance_from_F_to_its_2_nearest_Si_Å": [1.78, 1.779, 1.782], "mean_distance_from_Pt_to_its_4_nearest_Si_Å": [2.312, 2.315, 2.318]}, "charge_-1": {"direction": ["[1 0 -1]", null, "[1 1 0]"], "change_in_formation_energy_meV": [-189, 0, -161], "mean_distance_from_F_to_its_1_nearest_Si_Å": [1.632, 1.632, 1.631], "mean_distance_from_Pt_to_its_5_nearest_Si_Å": [2.391, 2.395, 2.396]}, "(+1/0)_above_the_valence_band_eV": [0.639, 0.688, 0.598], "(0/-1)_above_the_valence_band_eV": [0.559, 0.736, 0.716], "notes": ["At -1%, the two levels of the charge 0 are in reverse order, so it isn't stable at any Fermi level there."]}}, "run_times": ["HSE06 relaxation and search for lower states of the perfect supercell, in the DFT code (256 atoms): 48 s on one H200.", "HSE06 relaxation and search for lower states, in the DFT code, 3 runs (257 atoms): 59 to 88 s each on one H100.", "HSE06 relaxations and searches for lower states under strain of the perfect supercell, in the DFT code, 8 runs (256 atoms): 78 to 147 s each on one H200.", "HSE06 relaxations and searches for lower states under strain, in the DFT code, 3 runs (257 atoms): 425 to 472 s each on one H100.", "r²SCAN relaxation and search for lower states of the perfect supercell, in the DFT code (256 atoms): 229 s on 16 vCPUs (AMD EPYC).", "r²SCAN relaxation, in the DFT code, 3 runs (257 atoms): 283 to 653 s each on 16 vCPUs (AMD EPYC, Intel Xeon).", "DD-r²SCAN relaxation and search for lower states of the perfect supercell, in the DFT code (256 atoms): 62 s on one H200.", "DD-r²SCAN relaxation and search for lower states, in the DFT code, 3 runs (257 atoms): 77 to 107 s each on one H100.", "r²SCAN relaxation and search for lower states, in the DFT code, 3 runs (257 atoms): 563 to 1,436 s each on 16 vCPUs (AMD EPYC 9755, Intel Xeon)."]}